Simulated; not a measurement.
{"formula": "NbRu3P2", "space_group": "Pmc2_1", "property": "plasma frequency and Fermi velocity", "method": {"name": "r²SCAN", "program": "The DFT code and BoltzTraP2 26.3.1", "known_error": "In our tests on 28 metals, its plasma frequencies missed the measured ones by 13% in the median and were mostly too high, most of all in the magnets Fe and FeSn, at 1.7 and 2.6 times the measured."}, "notes": ["BoltzTraP2 interpolated the bands from 549 irreducible k-points. The sums over the Fermi surface are at 300 K, without spin–orbit coupling. The plasma frequency is Drude's, unscreened. All electrons are taken to have one mean free path λ, which isn't calculated. Correlations that make electrons heavier are left out."], "values": {"plasma_frequency_eV": 2.02, "rms_fermi_velocity_1e5_m_per_s": 1.93, "resistivity_times_mean_free_path_1e-16_ohm_m2": 24.9, "lowest_plasma_frequency_eV": 1.29, "highest_plasma_frequency_eV": 2.45, "resistivity_times_mean_free_path_along_best_axis_1e-16_ohm_m2": 18.6, "resistivity_times_mean_free_path_along_worst_axis_1e-16_ohm_m2": 51.2}, "structure": {"cell": {"a": 3.808, "b": 6.867, "c": 6.254}, "sites": [["Nb", "2a", 0, 0.0902, 0], ["Ru", "2a", 0, 0.3198, 0.381], ["Ru", "2b", 0.5, 0.1855, 0.671], ["Ru", "2b", 0.5, 0.4074, 0.0629], ["P", "2a", 0, 0.3766, 0.7487], ["P", "2b", 0.5, 0.1377, 0.2944]], "relaxed_in": "r²SCAN", "starting_structure": "a guess, made by putting other elements into another crystal's structure, and relaxing or resizing it with learned potentials"}, "ground_state": {"method": "r²SCAN", "program": "dft", "energy_above_hull_meV_per_atom": 5, "magnetic_order": "none"}, "notes_on_the_results": {"notes": ["The plasma frequency is 2.45 eV along c, 2.15 along a and 1.29 along b, with a root mean square of 2.02. On their own k-mesh, these sums have 0.57 states per eV and atom at the Fermi level.", "The resistivity times λ is 18.6 × 10⁻¹⁶ Ω m² along c, 21.2 along a and 51.2 along b, with a harmonic mean of 24.9."]}, "run_times": {"this_property": ["r²SCAN single point with band energies, 5 runs (12 atoms, 280 k-points): from 18 s (bands at 90 k-points) to 30 s (bands at 320 k-points) on 16 vCPUs, summing to 2.0 min.", "BoltzTraP2, band interpolation and Boltzmann transport, 3 runs (12 atoms, 6 bands): from 3 s (90 irreducible k-points) to 4 s (549 irreducible k-points) on 4 vCPUs (AMD EPYC), summing to 10 s.", "Together these used 32 vCPU-minutes."]}}